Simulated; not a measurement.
{"material": "Im-3m Ir₃Ge₇(110) on P-4m2 InGaSb₂(100) [zincblende (110)]", "family": "metals on semiconductors and insulators", "design": {"substrate": "InGaSb2", "film": "Ir3Ge7", "fit": 1}, "method": "One abrupt interface between two stoichiometric slabs in vacuum, at 0 K, with the film strained to the substrate. Indices are on the axes of each space group's standard setting. Each crystal was relaxed beforehand in r²SCAN+rVV10 in VASP. The learned potential PET-MAD ranked its faces and endings, and with D3 chose the arrangement, and but for magnetic metals and some other magnets set the film's thinning and inner displacements and each slab's far face, which DFT holds as they are. r²SCAN+rVV10 in our DFT code (PAW, 480 eV, dipole correction) relaxed up to 6 Å on each side of the interface, and the same atoms of each slab alone, for up to three pairs of endings. The values are those of the pair with the highest work of separation less the cost of its two cuts, which is the potential's less what the bare slabs gain in DFT. Band edges are those of the unstrained bulk crystals in HSE06, plus any spin–orbit shift from r²SCAN in VASP, lined up by the atoms' potentials in each slab's middle, and followed to the interface along any field there.", "check_against_measurements": {"summary": "The barriers were compared with published measurements on 249 pairs, whatever face was measured and with a pair's two barriers related by its measured gap, and were 0.45 eV off for electrons and 0.53 for holes (root mean square), with the largest misses on wide gaps. Their differences between two substrates under one metal beat predicting none, though for electrons only narrowly without the gaps of over 5 eV, but those between two metals on one substrate didn't: they were 0.44 eV off against 0.38, though 70% of those measured at 0.2 eV or more had the right sign. The works were compared with those of 62 pairs, mostly from liquid drops on ceramics or glass and then raised by 28% (the median by which the solid metals' calculated surface energies exceed their liquids' measured surface tensions), and were 0.76 J/m² too high on average, most of all on nitrides, SiC and diamond, and their differences were worse than predicting none (1.04 against 0.54 J/m²). The dipole is unchecked. Where two metals' barriers were calculated to differ by 0.65 eV or more, the measured difference was typically a third of that, so a ranking of metals is the calculation's, and may not hold in real contacts. The 25 electron barriers that were calculated at 0.6 eV or less, with 1.5 eV or more for holes, were 0.5 eV too low on average. About a fifth of the library was added after this comparison: most of its magnets, ordered alloys and semimetals, every crystal of over 24 atoms, and those with Pr, Nd or a noble gas. Eleven electron barriers with those metals, seven of them Cr's, were then 0.77 eV off, or 0.43 without Cr on BN, which was 2.2 eV too low. Three more were stopped unfinished.", "properties": {"electron barrier": {"bar": "missed, with an error in a change of substrate of 0.63 eV, against a bar of 0.40 and 1.31 for predicting no change", "least_change_taken_as_resolved": "0.65 eV"}, "hole barrier": {"bar": "missed, with an error in a change of substrate of 0.80 eV, against a bar of 0.40 and 1.71 for predicting no change", "least_change_taken_as_resolved": "0.8 eV"}}, "failed": {"a barrier's change between two metals on one substrate": "an error of 0.44 eV, against a bar of 0.40 and 0.38 for predicting no change", "work of separation": "an error in a change of 1.04 J/m², against a bar of 0.45 and 0.54 for predicting no change"}}, "known_limit": "Against measurements of liquid metals on crystals with a gap, this method's works of separation did worse than predicting no change. They are those of ideal, clean faces, and can be many times the measured ones, above all on diamond, SiC and nitrides.", "warnings": ["Under this face, InGaSb₂'s ordered cell has planes with unlike shares of In and Ga, where a random alloy's are alike. So its bare levels and the values belong to this ordering and ending, and needn't be the alloy's.", "InGaSb₂ is a small ordered cell, which stands for a crystal whose mixed atoms are usually disordered. Its gap and band edges may differ from a random one's by a few tenths of an eV.", "Nothing tests how far the two crystals would react in time, or whether this interface could be grown. Other faces, endings or oxygen contents can give very different values."], "caution": "Some of these results are doubtful; see the notes after them.", "substrate": {"formula": "InGaSb2", "space_group": "P-4m2", "lattice_lengths_A": [4.445, 4.445, 6.388], "face": "(100)", "cells_in_the_ending": 1, "outer_planes_before_relaxing": "GaSb, InSb at 2.2 Å", "on_the_relaxed_bare_face": "each element's outermost atom lies at a depth of 0.0 Å for Sb, 0.9 Å for Ga and 2.4 Å for In", "hse06_gap_eV": 0.11, "r2scan_rvv10_gap_without_spin_orbit_coupling_eV": 0.06, "spin_orbit_coupling_included": true, "bare_ionisation_energy_eV": 4.58, "bare_electron_affinity_eV": 4.47}, "film": {"formula": "Ir3Ge7", "space_group": "Im-3m", "lattice_lengths_A": [8.674, 8.674, 8.674], "face": "(110)", "cells_in_the_ending": 1, "outer_planes_before_relaxing": "Ir₂Ge₂, Ge₂ at 1.0 Å, Ir₂Ge₂ at 2.0 Å, Ge₂ at 2.5 Å", "on_the_relaxed_bare_face": "each element's outermost atom lies at a depth of 0.0 Å for Ge and 0.3 Å for Ir", "note": "The lattice lengths are the unstrained crystal's, and the bare levels the strained film's.", "bare_work_function_eV": 4.78}, "fit": "1 cell of Ir₃Ge₇(110) on 2 of InGaSb₂(100), with [1-11] along [011], in 56.8 Å² and 80 atoms; the film is strained by +4.2% and +2.5% in the plane and −2.0% along its normal", "values": {"electron_barrier_eV": 0.14, "hole_barrier_eV": -0.03, "work_of_separation_J_per_m2": 1.33, "shortest_distance_across_A": 2.46, "interface_dipole_eV": 0.17}, "standard_errors": {"electron_barrier_eV": 0.2, "hole_barrier_eV": 0.2, "interface_dipole_eV": 0.2}, "definitions": {"electron_barrier_eV": "The substrate's conduction edge less the Fermi level.", "hole_barrier_eV": "The Fermi level less the substrate's valence edge.", "work_of_separation_J_per_m2": "The energy to part the interface into two relaxed slabs, with the film still strained.", "shortest_distance_across_A": "The shortest distance between an atom of the substrate and one of the film.", "interface_dipole_eV": "How far joining raises the film's levels against the substrate's, from where a common vacuum level puts them.", "standard_errors": "Rough allowances for tied endings, a field in a slab, charge in r²SCAN's bands or a semimetal's gap on the k-mesh. They aren't statistical, and leave out the method's own error."}, "search": ["the learned potential PET-MAD, with D3's dispersion, relaxed 48 placings of 6 pairs of endings, and has a work of separation of 1.36 J/m² for this one", "InGaSb₂ ends, before relaxing and in one cell of its face, in GaSb, InSb at 2.2 Å", "Ir₃Ge₇ ends, before relaxing and in one cell of its face, in Ir₂Ge₂, Ge₂ at 1.0 Å, Ir₂Ge₂ at 2.0 Å, Ge₂ at 2.5 Å", "InGaSb₂'s indices are on its ordered cell's axes, and its (100) is the (110) face of its parent zincblende"], "other_endings": ["in the same DFT with InGaSb₂ ending in InSb, GaSb at 2.2 Å, which ranks 0.08 J/m² behind: electron barrier 0.23 eV, hole barrier −0.11 eV, dipole +0.23 eV and work of separation 1.25 J/m², with a bare ionisation energy of 4.43 eV for InGaSb₂ and Ge–Sb nearest across (its joined cell's furthest atom, of In, moved 0.49 Å; less sure, for charge in r²SCAN's own bands and a negative barrier)", "in the same DFT with Ir₃Ge₇ ending in Ge₂, Ir₂Ge₄ at 1.5 Å, which ranks 0.31 J/m² behind: electron barrier 0.14 eV, hole barrier −0.03 eV, dipole +0.00 eV and work of separation 0.95 J/m², with a bare work function of 4.61 eV for Ir₃Ge₇ and Ge–Ga nearest across (its joined cell's furthest atom, of Ge, moved 2.83 Å; less sure, for charge in r²SCAN's own bands, a negative barrier and a rearranged joined cell)"], "bonding": "shortest distance across 2.46 Å (Ir–Ga, the film's atom first); contacts within 1.17 times their covalent radii and 0.7 Å of both atoms' shortest: Ir–Ga 3.5 per nm² at 2.46–2.50 Å, Ge–Sb 3.5 per nm² at 2.62–2.70 Å, Ir–Sb 1.8 per nm² at 2.76 Å", "structure": {"cell_A": [[4.445, 6.388, 0.0], [-4.445, 6.388, 0.0], [0.0, 0.0, 48.0]], "symbols": "In Sb Ga Sb In Sb Ga Sb In Sb Ga Sb In Sb Ga Sb In Sb Ga Sb In Sb Ga Sb In Sb Ga Sb In Sb Ga Sb In Sb Ga Sb In Sb Ga Sb Ge Ge Ir Ir Ge Ge Ge Ge Ge Ge Ge Ge Ir Ir Ge Ge Ir Ir Ge Ge Ge Ge Ir Ir Ge Ge Ge Ge Ge Ge Ge Ge Ir Ir Ge Ge Ir Ir Ge Ge", "substrate_atoms": 40, "positions_from_the_learned_potential_A": [[-0.01, 12.33, 7.75], [2.22, 4.46, 7.0], [2.23, 3.25, 9.38], [0.0, 1.75, 9.44], [0.0, 0.0, 11.66], [2.22, 4.68, 11.66], [2.22, 3.19, 13.88], [-0.0, 1.71, 13.88], [0.0, 0.0, 16.1], [2.22, 4.68, 16.1], [2.22, 3.19, 18.32], [-0.0, 1.71, 18.32], [0.0, 0.0, 20.55], [2.22, 4.68, 20.55], [-2.19, 9.57, 22.74], [-0.0, 1.74, 22.77], [-0.06, 0.12, 25.06], [2.31, 4.64, 24.96], [-1.86, 9.97, 27.44], [0.25, 2.08, 27.2], [-0.01, 5.94, 7.75], [-2.23, 4.46, 7.0], [-2.22, 3.25, 9.38], [0.0, 8.14, 9.44], [0.0, 6.39, 11.66], [-2.22, 4.68, 11.66], [-2.22, 3.19, 13.88], [-0.0, 8.1, 13.88], [0.0, 6.39, 16.1], [-2.22, 4.68, 16.1], [-2.22, 3.19, 18.32], [-0.0, 8.1, 18.32], [0.0, 6.39, 20.55], [-2.22, 4.68, 20.55], [2.18, 9.57, 22.76], [-0.0, 8.05, 22.78], [0.01, 6.22, 24.93], [-2.32, 4.69, 24.98], [1.99, 9.48, 27.1], [-0.09, 7.86, 27.15], [-1.46, 8.78, 40.62], [-1.45, 6.12, 41.0], [-0.01, 7.03, 39.08], [-2.9, 7.03, 39.07], [1.61, 8.93, 39.39], [0.27, 11.26, 39.15], [1.28, 4.88, 39.15], [-0.06, 2.55, 39.38], [-1.45, 5.38, 37.78], [-1.45, 8.64, 37.78], [1.57, 7.05, 37.19], [-0.03, 0.66, 37.19], [2.99, 4.9, 37.19], [-1.45, 2.78, 37.12], [0.77, 3.83, 36.34], [0.77, 10.22, 36.34], [-1.45, 9.19, 35.26], [-1.44, 4.88, 35.26], [0.01, 7.04, 35.21], [-2.91, 7.04, 35.21], [-1.45, 2.25, 34.7], [2.99, 5.45, 34.7], [-0.02, 0.65, 33.24], [1.57, 7.05, 33.23], [1.47, 2.78, 33.22], [0.05, 4.92, 33.2], [-2.97, 4.91, 33.2], [0.05, 9.16, 33.21], [3.0, 5.44, 31.81], [-1.46, 2.21, 31.74], [-2.8, 7.03, 31.14], [-0.07, 7.04, 31.14], [-1.47, 4.8, 31.23], [-1.46, 9.22, 31.27], [0.77, 10.24, 30.03], [0.73, 3.87, 30.09], [-1.44, 2.68, 29.34], [2.93, 4.96, 29.44], [-0.05, 0.5, 29.27], [1.52, 7.0, 29.16]], "relaxed_positions_A": [[-0.01, 12.33, 7.75], [2.22, 4.46, 7.0], [2.23, 3.25, 9.38], [0.0, 1.75, 9.44], [0.0, 0.0, 11.66], [2.22, 4.68, 11.66], [2.22, 3.19, 13.88], [0.0, 1.71, 13.88], [0.0, 0.0, 16.1], [2.22, 4.68, 16.1], [2.22, 3.19, 18.32], [0.0, 1.71, 18.32], [0.0, 0.0, 20.55], [2.22, 4.68, 20.55], [-2.17, 9.58, 22.76], [0.01, 1.76, 22.77], [-0.06, 0.13, 25.06], [2.32, 4.64, 25.0], [-1.87, 9.92, 27.46], [0.22, 2.08, 27.2], [-0.01, 5.94, 7.75], [-2.23, 4.46, 7.0], [-2.22, 3.25, 9.38], [0.0, 8.14, 9.44], [0.0, 6.39, 11.66], [-2.22, 4.68, 11.66], [-2.22, 3.19, 13.88], [0.0, 8.1, 13.88], [0.0, 6.39, 16.1], [-2.22, 4.68, 16.1], [-2.22, 3.19, 18.32], [0.0, 8.1, 18.32], [0.0, 6.39, 20.55], [-2.22, 4.68, 20.55], [2.19, 9.59, 22.77], [0.01, 8.05, 22.78], [0.02, 6.22, 24.91], [-2.31, 4.7, 24.99], [1.94, 9.53, 27.14], [-0.1, 7.85, 27.14], [-1.45, 8.77, 40.56], [-1.45, 6.11, 40.94], [-0.0, 7.02, 39.02], [-2.89, 7.01, 39.01], [1.61, 8.91, 39.33], [0.27, 11.25, 39.09], [1.28, 4.87, 39.09], [-0.06, 2.53, 39.33], [-1.45, 5.36, 37.72], [-1.45, 8.62, 37.72], [1.57, 7.03, 37.13], [-0.03, 0.64, 37.13], [2.99, 4.89, 37.13], [-1.45, 2.76, 37.07], [0.77, 3.81, 36.28], [0.78, 10.21, 36.28], [-1.45, 9.17, 35.2], [-1.44, 4.87, 35.21], [0.01, 7.02, 35.16], [-2.91, 7.02, 35.16], [-1.45, 2.23, 34.64], [2.99, 5.43, 34.64], [-0.01, 0.63, 33.17], [1.56, 7.02, 33.18], [1.48, 2.74, 33.16], [0.05, 4.91, 33.14], [-2.96, 4.9, 33.15], [0.06, 9.13, 33.16], [2.98, 5.43, 31.8], [-1.46, 2.15, 31.72], [-2.81, 7.03, 31.14], [-0.08, 7.03, 31.15], [-1.47, 4.81, 31.16], [-1.45, 9.22, 31.22], [0.81, 10.27, 29.97], [0.69, 3.91, 30.02], [-1.43, 2.66, 29.34], [2.89, 4.96, 29.44], [-0.06, 0.48, 29.25], [1.5, 7.01, 29.15]], "largest_force_eV_per_A": 0.024}, "notes_on_the_results": {"warnings": ["r²SCAN inverts InGaSb₂'s bands, at least with spin–orbit coupling, so its shifts are those of its p and s levels at Γ, which were told apart once beforehand. Its edges are less sure for that.", "The Fermi level has reached r²SCAN's own conduction band, whose carriers hold it back, so the barriers are less sure. The edges are read just behind the relaxed atoms.", "A negative barrier's size isn't reliable, since the edges were corrected after the charge had settled, and the k-mesh misses the band's extremum. It means that there is little or no barrier, and that the other is about the gap."]}, "run_times": ["structure search with the learned potential PET-MAD and D3 (80 atoms): 281 s on 16 vCPUs (AMD EPYC).", "r²SCAN+rVV10 potentials and edges of a bulk crystal in our DFT code (4 atoms): 4 s on 16 vCPUs (AMD EPYC).", "HSE06 band edges of a bulk crystal in our DFT code (4 atoms): 6 s on 16 vCPUs (AMD EPYC).", "r²SCAN+rVV10 relaxation of a slab in our DFT code, 7 runs (40 to 80 atoms): 34 to 182 s each on 16 vCPUs (AMD EPYC, Intel Xeon).", "r²SCAN+rVV10 single point of a slab in our DFT code, 3 runs (80 atoms): 166 to 242 s each on 60 vCPUs (Intel Xeon).", "r²SCAN+rVV10 single point of a slab in our DFT code, 4 runs (40 atoms): 66 to 113 s each on 16 vCPUs (Intel Xeon)."]}